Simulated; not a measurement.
{"formula": "Rb2K4Zn2O5", "space_group": "C2/m", "property": "Bader charges", "method": {"name": "r²SCAN, with Bader's analysis of the density", "program": "our DFT code", "known_error": "In our tests on over 100 crystals, our DFT code's and VASP's mean charges of an element differed by 0.01 e in the median, and by about 0.3 e at most, in perchlorates, where our DFT code's match a calculation with all the electrons."}, "notes": ["A Bader charge is not an oxidation state: in a salt it's usually smaller, and in an alloy it also counts how the atoms share the space.", "Our own script averages the atoms' charges, and gives any maximum of the density on a bond between two like atoms of a non-metal or metalloid to those atoms.", "The remaining notes are on the crystal's structure and ground state.", "The gap of an oxide of Zn, Cd, In or tetravalent Sn in r²SCAN is often half the real one."], "structure": {"cell": {"a": 6.776, "b": 11.671, "c": 6.676, "beta": 91.67}, "sites": [["Rb", "4i", 0.3352, 0, 0.3071], ["K", "4g", 0, 0.2301, 0], ["K", "4h", 0, 0.2234, 0.5], ["Zn", "4i", 0.2061, 0, 0.8085], ["O", "2a", 0, 0, 0], ["O", "8j", 0.1978, 0.3587, 0.2747]], "relaxed_in": "r²SCAN", "starting_structure": "a guess, made by putting other elements into another crystal's structure, and relaxing or resizing it with learned potentials"}, "values": {"mean_charges_e": {"Rb": 0.8, "K": 0.8, "Zn": 1.05, "O": -1.38}, "mean_basin_volumes_Å3": {"Rb": 27.9, "K": 20.3, "Zn": 15.5, "O": 19.2}}, "ground_state": {"method": "r²SCAN", "program": "our DFT code", "energy_above_hull_meV_per_atom": 0, "magnetic_order": "none"}, "run_times": {"this_property": ["Our DFT code, r²SCAN single point with Bader charges (13 atoms, 144 k-points): 50 s on 4 vCPUs (Intel Xeon)."]}}